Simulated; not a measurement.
{"formula": "FrF3", "space_group": "P2_12_12_1", "property": "Bader charges", "method": {"name": "r²SCAN, with Bader's analysis of the density", "program": "our DFT code", "known_error": "In our tests on over 100 crystals, our DFT code's and VASP's mean charges of an element differed by 0.01 e in the median, and by about 0.3 e at most, in perchlorates, where our DFT code's match a calculation with all the electrons."}, "notes": ["Sites are numbered by element in the order of the structure's list, and are given only where an element's atoms differ by 0.05 e or more.", "A Bader charge is not an oxidation state: in a salt it's usually smaller, and in an alloy it also counts how the atoms share the space.", "Our own script averages the atoms' charges, and gives any maximum of the density on a bond between two like atoms of a non-metal or metalloid to those atoms.", "The values leave out spin–orbit coupling.", "The remaining notes are on the crystal's structure and ground state.", "Nearly all the compounds of Fr from which the hull is built are copies of like elements' compounds, so a missing competing phase is likelier than usual.", "DFT overbinds the F₃⁻ ion. In our test of the free ion, F⁻ and F₂ bind by 1.03 eV in CCSD(T), but by 1.76 in r²SCAN and 1.24 in HSE06. So a crystal that holds it can seem more stable than it is, by about that difference for each ion. In our tests on three salts of Br₃⁻ and I₃⁻, which are measured from the solid halogens, r²SCAN and HSE06 differed by under 0.1 eV, against 0.6 to 0.7 for those of F₃⁻.", "The gap of a halide in r²SCAN is typically 25 to 35% too narrow, by our tests.", "With spin–orbit coupling a gap in r²SCAN is usually too narrow, so it needn't be nearer the real one than the gap without."], "values": {"mean_charges_e": {"Fr": 0.97, "F": -0.32}, "charges_of_unlike_sites_e": {"F1": -0.42, "F2": -0.43, "F3": -0.12}, "mean_basin_volumes_Å3": {"Fr": 40.4, "F": 15.9}}, "structure": {"cell": {"a": 4.7, "b": 7.401, "c": 10.452}, "sites": [["Fr", "4a", 0.0911, 0.0015, 0.3752], ["F", "4a", 0.0721, 0.7664, 0.6795], ["F", "4a", 0.074, 0.4223, 0.417], ["F", "4a", 0.1792, 0.4214, 0.8652]], "relaxed_in": "r²SCAN", "starting_structure": "a guess, made by putting other elements into another crystal's structure, with its cell estimated from like compounds, by learned potentials and a fit to DFT's volumes"}, "ground_state": {"method": "r²SCAN", "program": "our DFT code", "energy_above_hull_meV_per_atom": 0, "magnetic_order": "none"}, "notes_on_the_results": {"notes": ["The basins leave out 3% of the cell, where the density is under 0.001 electrons per bohr³.", "The remaining notes are on the crystal's structure and ground state.", "The crystal's relaxation began in space group P2_1 with 16 atoms in the primitive cell, and ended within 0.03 Å of the higher symmetry of space group P2_12_12_1.", "Rough estimates put some other structures of this formula higher. They rest partly on a stored DFT result in our DFT code's r²SCAN, and partly on a structure that a learned potential relaxed, and DFT didn't."]}, "run_times": {"this_property": ["Our DFT code, r²SCAN single point with Bader charges (16 atoms, 112 k-points): 13 s on 16 vCPUs (AMD EPYC)."]}}